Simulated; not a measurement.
{"property": "nucleation of a metal on a surface: a small cluster, flat against heaped", "metal": "In", "atoms": 4, "substrate": "monolayer h-BN", "series": ["In clusters on monolayer h-BN, by the number of atoms", "Clusters of 4 atoms on monolayer h-BN, by the metal", "Clusters of 4 In atoms, by the substrate"], "slab": "It's one free-standing layer. Its cell has 50 atoms.", "method": "Plane-wave PAW DFT, with a dipole correction, a 2×2 k-mesh and 0.03 eV of Gaussian smearing, from which the energies are extrapolated to none. r²SCAN+rVV10 (cutoff 510 eV) chose the structures. PBEsol (510 eV) and rev-vdW-DF2 (510 eV) relaxed those again wherever they give a value, with no wider search. Each of these has its own lattice constant. HSE06+D3(BJ) (510 eV) gives single points on r²SCAN+rVV10's structures. In the DFT code each final energy had a search for lower electronic states with collinear spins, which doesn't try every magnetic order. There is no spin–orbit, zero-point or thermal term, and no vibrations were calculated. The free atom is in each method's lowest state, which needn't be the real atom's.", "search": "The learned potentials PET-MAD-S v1.6.0 and PET-OMat-S v1.0.0 (with D3) and a third one relaxed 450 random, grown and altered starts, and any that split or came within 4.3 Å of its periodic image was dropped. r²SCAN+rVV10 at 450 eV on a 1×1 k-mesh shifted off Γ began to relax 20 of their low structures, and went on with 8, of which 4 had the full settings. A potential also chose some of the relaxations' steps, but every structure here ends on DFT's own forces (at most 0.06 eV/Å, or 0.08 in the other relaxed methods).", "definitions": "A cluster is heaped if an atom sits on top of others, or stands over 1.2 Å above one and clearly further from the slab, so an upright one counts. Any other is called flat, and can be tilted, puckered or even three-dimensional. Either may be a saddle. One under which a bond of the slab has parted counts apart, as reacted. Reactions, alloying and defects weren't searched for. But for their difference, the energies are of the lower of flat and heaped, and a positive binding is a gain.", "known_errors": "This method missed our own marks against measurements. In r²SCAN+rVV10, dimers' binding on metals had a median error of 47% (0.09 eV; always guessing the measured median gives 34%), too strong in 6 of 14, with the right sign in 10 of 11 changes over 0.1 eV. Lone atoms' binding, nearly all on metals, had a median error of 26% (0.53 eV; always guessing the measured median gives 15%), too strong in 21 of 26, with the right sign in 48 of 62 changes over 0.1 eV. Whether the flat cluster of six is the lower gave the observed wetting in 50 of 59 pairs, and wrongly said 'wets' in 9 and 'does not wet' in 0, while guessing that metals alone are wetted gets 50. No nitride, silica or passivated face was among these. A search of twice the effort from another seed, on 25 random pairs of this sort, ended over 0.1 eV lower for 8 of 129 structures and as much higher for 1 (by at most 1.2 eV, or 11% of that one's binding against free atoms). It found 6 forms that the first hadn't, and missed 3. With a denser mesh (and a metal one layer thicker) or a wider sheet, the binding per atom of 12 clusters of four against free atoms moved by at most 0.09 eV (2%). Heaped less flat moved by at most 0.11 eV (10% of its mean size), but for one case whose new search missed the lowest heap, by 2.0 eV.", "energies_eV": {"heaped less flat, for the whole cluster (positive if flat is lower)": {"r²SCAN+rVV10": 0.48, "PBEsol": 0.41, "rev-vdW-DF2": 0.43, "HSE06+D3(BJ)": 0.51}, "binding per atom, against lone adatoms": {"r²SCAN+rVV10": 1.14, "PBEsol": 1.23, "rev-vdW-DF2": 1.08, "HSE06+D3(BJ)": 1.06}, "binding of the last atom, against a lone adatom": {"r²SCAN+rVV10": 1.9, "PBEsol": 2.05, "rev-vdW-DF2": 1.81}, "binding per atom, against free atoms": {"r²SCAN+rVV10": 1.46, "PBEsol": 1.45, "rev-vdW-DF2": 1.37, "HSE06+D3(BJ)": 1.47}, "binding against two clusters, of 2 and 2 atoms": {"r²SCAN+rVV10": 1.89, "PBEsol": 2.13, "rev-vdW-DF2": 1.84, "HSE06+D3(BJ)": 1.68}}, "agreement_on_the_sign": {"heaped less flat, for the whole cluster (positive if flat is lower)": "all 4 methods agree", "binding per atom, against lone adatoms": "all 4 methods agree"}, "structures_in_r²SCAN+rVV10": {"surface_cell_ang": [[12.5, 0.0], [6.25, 10.82]], "flat": {"shape": "planar", "raised_atoms": 0, "distances_between_neighbours_ang": [2.95, 2.95, 2.95, 2.95], "each_atom's_nearest_in_the_slab_ang": ["N 3.53", "N 3.38", "N 3.35", "N 3.44"], "heights_over_the_clean_slab's_highest_atom_but_H_ang": [3.42, 3.39, 3.37, 3.36], "largest_move_of_a_slab_atom_but_H_ang": 0.04, "bader_charge_e": 0.1, "atoms'_Hirshfeld_moments_muB": [0.0, 0.0, 0.0, 0.0], "moment_of_the_cell_muB": 0.0, "highest_filled_and_lowest_empty_level_on_the_mesh_from_the_vacuum_eV": [-4.08, -3.45], "binding_within_the_cluster_lifted_off_and_frozen_eV": 5.14, "binding_of_that_frozen_cluster_to_the_slab_eV": 0.72, "distance_to_its_periodic_image_ang": 8.4, "atoms_from_its_middle_ang": ["In 1.09 1.76 0.03", "In -1.79 1.11 0.01", "In 1.79 -1.11 -0.01", "In -1.09 -1.76 -0.03"], "nearest_slab_atoms_ang": ["N 1.81 -1.07 -3.37", "N -1.94 1.10 -3.37", "N -0.69 -1.07 -3.38", "B -1.94 -1.79 -3.39", "N 0.56 1.10 -3.39", "B 0.56 2.55 -3.41", "B -0.69 0.38 -3.38", "B 0.56 -1.79 -3.38", "B 3.07 -1.79 -3.38", "B 1.81 0.38 -3.39", "B -1.94 2.55 -3.39", "B -3.19 0.38 -3.38", "N -1.94 -3.23 -3.40", "N 1.81 3.26 -3.41"]}, "heaped": {"shape": "three-dimensional", "raised_atoms": 1, "distances_between_neighbours_ang": [2.88, 2.88, 3.01, 3.31, 3.64, 3.65], "each_atom's_nearest_in_the_slab_ang": ["N 3.36", "N 3.31", "N 5.55", "N 3.35"], "heights_over_the_clean_slab's_highest_atom_but_H_ang": [3.31, 3.27, 5.39, 3.31], "largest_move_of_a_slab_atom_but_H_ang": 0.03, "bader_charge_e": 0.09, "atoms'_Hirshfeld_moments_muB": [0.5, 0.2, 0.6, 0.5], "moment_of_the_cell_muB": 2.0, "highest_filled_and_lowest_empty_level_on_the_mesh_from_the_vacuum_eV": [-4.05, -3.35], "binding_within_the_cluster_lifted_off_and_frozen_eV": 4.73, "binding_of_that_frozen_cluster_to_the_slab_eV": 0.64, "distance_to_its_periodic_image_ang": 8.9, "atoms_from_its_middle_ang": ["In -1.66 -1.08 -0.51", "In 0.00 2.16 -0.55", "In 0.00 0.02 1.57", "In 1.65 -1.10 -0.51"], "nearest_slab_atoms_ang": ["N 0.00 1.47 -3.79", "B 0.00 2.92 -3.82", "N 1.25 -0.69 -3.82", "N -1.25 -0.69 -3.82", "B 2.50 -1.42 -3.83", "B -2.51 -1.42 -3.83", "B 0.00 -1.42 -3.83", "B 1.25 0.75 -3.80", "B -1.25 0.75 -3.80"]}}, "states_in_HSE06+D3(BJ)": {"flat": {"moment_of_the_cell_muB": -2.0, "highest_filled_and_lowest_empty_level_on_the_mesh_from_the_vacuum_eV": [-4.12, -3.41]}, "heaped": {"moment_of_the_cell_muB": 2.0, "highest_filled_and_lowest_empty_level_on_the_mesh_from_the_vacuum_eV": [-4.06, -3.2]}, "clean slab": {"band_edges_from_the_vacuum_on_a_3x3_mesh_through_Gamma_eV": [-6.57, -0.9]}, "D3's_part_of_heaped_less_flat_which_can_jump_with_coordination_eV": 0.16}, "lone_adatom": {"binding_against_the_free_atom_eV": {"r²SCAN+rVV10": 0.32, "PBEsol": 0.22, "rev-vdW-DF2": 0.29, "HSE06+D3(BJ)": 0.42}, "in_r²SCAN+rVV10": {"each_atom's_nearest_in_the_slab_ang": ["N 2.98, B 3.27, B 3.30"], "heights_over_the_clean_slab's_highest_atom_but_H_ang": [3.03], "largest_move_of_a_slab_atom_but_H_ang": 0.06, "bader_charge_e": 0.06, "atoms'_Hirshfeld_moments_muB": [0.8], "moment_of_the_cell_muB": 1.0, "highest_filled_and_lowest_empty_level_on_the_mesh_from_the_vacuum_eV": [-2.99, -2.44]}}, "free_atom's_unpaired_electrons": {"r²SCAN+rVV10": 1.0, "PBEsol": 1.0, "rev-vdW-DF2": 1.0, "HSE06+D3(BJ)": 1.0}, "clean_slab_in_r²SCAN+rVV10": {"band_edges_from_the_vacuum_on_a_3x3_mesh_through_Gamma_eV": [-6.04, -0.84]}, "other_runs": "Those of the lone adatom, the clean slab and the other references are in this pair's record of two atoms, and each smaller cluster's in its own.", "run_times": ["relaxations with a learned potential, and not DFT, 5 runs (54 atoms): 1 to 12 s each on one shared H100.", "search for a cluster's structures on the learned potential PET-MAD-S v1.6.0 (54 atoms): 328 s on 8 vCPUs (AMD EPYC).", "search for a cluster's structures on the learned potential PET-OMat-S v1.0.0 (54 atoms): 356 s on 8 vCPUs (AMD EPYC).", "r²SCAN+rVV10 points of a first look at a cluster, in the DFT code, 7 runs (54 atoms): 69 to 147 s each on 8 vCPUs (AMD EPYC, AMD EPYC 9755, Intel Xeon).", "r²SCAN+rVV10 points of a first look at a cluster (first steps chosen on PET-MAD-S v1.6.0, corrected to them), in the DFT code, 6 runs (54 atoms): 49 to 133 s each on 8 vCPUs (AMD EPYC, AMD EPYC 9755).", "r²SCAN+rVV10 points of a first look at a cluster (first steps chosen on PET-OMat-S v1.0.0, corrected to them), in the DFT code, 7 runs (54 atoms): 60 to 112 s each on 8 vCPUs (AMD EPYC, AMD EPYC 9755).", "r²SCAN+rVV10 points that relax a cluster (first steps chosen on PET-OMat-S v1.0.0, corrected to them), in the DFT code, 3 runs (54 atoms): 33 to 46 s each on 8 vCPUs (AMD EPYC).", "r²SCAN+rVV10 points that relax a cluster, in the DFT code (54 atoms): 60 s on 8 vCPUs (AMD EPYC 9755).", "r²SCAN+rVV10 points that relax a cluster (first steps chosen on PET-MAD-S v1.6.0, corrected to them), in the DFT code, 3 runs (54 atoms): 126 to 597 s each on 8 vCPUs (AMD EPYC, Intel Xeon).", "r²SCAN+rVV10 points that relax a cluster, with the search for lower states (first steps chosen on PET-MAD-S v1.6.0, corrected to them), in the DFT code, 3 runs (54 atoms): 408 to 518 s each on 16 vCPUs (AMD EPYC, Intel Xeon, Intel Xeon 6975P-C).", "r²SCAN+rVV10 points that relax a cluster, with the search for lower states, in the DFT code (54 atoms): 295 s on 16 vCPUs (AMD EPYC).", "PBEsol points that relax a cluster, with the search for lower states (first steps chosen on PET-MAD-S v1.6.0, corrected to them), in the DFT code (54 atoms): 237 s on 16 vCPUs (Intel Xeon).", "rev-vdW-DF2 points that relax a cluster, with the search for lower states (first steps chosen on PET-MAD-S v1.6.0, corrected to them), in the DFT code (54 atoms): 189 s on 16 vCPUs (AMD EPYC 9755).", "HSE06+D3(BJ) single point of a cluster on its slab, with the search for lower states, in the DFT code, 2 runs (54 atoms): 594 to 1,208 s each on 32 vCPUs (AMD EPYC).", "r²SCAN+rVV10 single points of a cluster lifted off its slab, with the search for lower states, in the DFT code, 2 runs (4 atoms): 128 to 129 s each on 8 vCPUs (AMD EPYC 9755).", "PBEsol points that relax a cluster, with the search for lower states, in the DFT code (54 atoms): 206 s on 16 vCPUs (AMD EPYC 9755).", "rev-vdW-DF2 points that relax a cluster, with the search for lower states, in the DFT code (54 atoms): 242 s on 16 vCPUs (Intel Xeon 6975P-C)."]}